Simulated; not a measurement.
{"formula": "GaAlP2", "space_group": "R3m", "property": "phonon spectrum", "method": {"name": "harmonic phonons by finite displacements in r²SCAN", "program": "The DFT code for the forces and phonopy 4.13 for the interpolation, with our own scripts for the force constants and sums", "known_error": "In our tests of r²SCAN on insulators without moments, the highest optical frequency at Γ, without any longitudinal shift, was typically 1.3% from the measured one (91 crystals) and the entropy at 298 K 1.2% (62), with nine in ten within about 6 and 4%, but one soft polar mode was 30% too low."}, "notes": ["The force constants are from frozen waves at 8 distinct wavevectors, on a superlattice that is at least 15 Å across.", "The LO–TO splitting is from Born charges and ε∞ found by perturbation theory with r²SCAN.", "The optical frequencies at Γ are without the shift of the longitudinal modes.", "The sums over the modes are given whether or not the crystal survives to each temperature, and leave out anharmonicity and thermal expansion.", "An instability between the calculated wavevectors could be missed, as could a weak one to a uniform strain.", "The Debye temperature is that of a Debye spectrum with the same mean frequency, and can lie far from the usual one, which rests on the sound waves.", "The dispersion's lines are in the reciprocal axes of the conventional cell, and run from Γ up to the wave that doubles the primitive cell. A point with * is interpolated, which is least sure for the lowest branches, and can make a real mode imaginary. At ζ = 0 the longitudinal modes have their shift for that direction.", "Wavevectors q are in the reciprocal axes of the conventional cell.", "The remaining notes are on the crystal's structure and ground state.", "The gap in r²SCAN is typically 20 to 30% too narrow, by our tests."], "structure": {"cell": {"a": 3.866, "c": 18.936}, "sites": [["Ga", "3a", 0, 0, 0], ["Al", "3a", 0, 0, 0.4997], ["P", "3a", 0, 0, 0.125], ["P", "3a", 0, 0, 0.6249]], "relaxed_in": "r²SCAN", "starting_structure": "a guess, made by putting other elements into another crystal's structure, and relaxing or resizing it with learned potentials"}, "values": {"has_imaginary_modes": false, "highest_frequency_cm-1": 475, "optical_frequencies_at_gamma_cm-1": [99, 99, 283, 351, 351, 363, 432, 442, 442], "highest_longitudinal_frequency_at_gamma_cm-1": 475, "frequencies_at_zone_boundary_cm-1": {"q = (0, 0, 3/2)": [68, 68, 92, 92, 159, 222, 350, 350, 383, 439, 439, 471], "q = (0, 1/2, 1)": [91, 92, 132, 139, 265, 323, 350, 361, 368, 415, 428, 428], "q = (1/2, 0, 1/2)": [104, 135, 144, 178, 238, 291, 346, 348, 377, 407, 424, 441]}, "dispersion_cm-1": {"(ζ, 0, 0)": {"ζ = 0": [0, 0, 0, 99, 99, 283, 351, 363, 364, 432, 442, 475], "ζ = 3/8*": [95, 113, 141, 164, 233, 291, 337, 348, 378, 416, 426, 446], "ζ = 3/4": [95, 103, 130, 148, 205, 244, 343, 347, 382, 420, 428, 467], "ζ = 9/8*": [62, 90, 108, 116, 150, 240, 350, 350, 378, 437, 438, 466], "ζ = 3/2": [91, 92, 132, 139, 265, 323, 350, 361, 368, 415, 428, 428]}, "(ζ, ζ, 0)": {"ζ = 0": [0, 0, 0, 99, 99, 283, 351, 363, 364, 432, 442, 475], "ζ = 1/6*": [82, 111, 149, 155, 201, 268, 333, 350, 380, 419, 432, 455], "ζ = 1/4": [108, 131, 166, 191, 230, 288, 329, 347, 382, 401, 422, 446], "ζ = 1/3*": [117, 133, 155, 204, 241, 299, 336, 341, 384, 389, 419, 445], "ζ = 1/2": [91, 92, 132, 139, 265, 323, 350, 361, 368, 415, 428, 428]}, "(0, 0, ζ)": {"ζ = 0": [0, 0, 0, 99, 99, 287, 351, 351, 367, 442, 442, 473], "ζ = 3/8*": [22, 22, 50, 99, 99, 280, 350, 350, 370, 442, 442, 473], "ζ = 3/4*": [43, 43, 98, 98, 98, 261, 350, 350, 376, 440, 440, 472], "ζ = 9/8*": [60, 60, 95, 95, 138, 237, 350, 350, 381, 439, 439, 471], "ζ = 3/2": [68, 68, 92, 92, 159, 222, 350, 350, 383, 439, 439, 471]}}, "density_of_states": {"bin_width_cm-1": 25, "percent_of_modes": [0, 0, 1, 5, 10, 9, 6, 3, 2, 5, 3, 4, 1, 15, 3, 8, 9, 12, 3]}, "mean_frequency_cm-1": 280, "mean_frequency_by_element_cm-1": {"Ga": 178, "Al": 315, "P": 313}, "debye_temperature_of_the_mean_frequency_K": 537, "widest_gap_cm-1": 0, "zero_point_energy_meV_per_atom": 52.0, "vibrational_free_energy_meV_per_atom": {"50 K": 52, "100 K": 50, "200 K": 39, "298 K": 20, "600 K": -80, "1000 K": -268}, "vibrational_entropy_J_per_K_mol_atoms": {"50 K": 1.5, "100 K": 5.8, "200 K": 15.2, "298 K": 23.0, "600 K": 38.8, "1000 K": 51.2}, "isochoric_heat_capacity_J_per_K_mol_atoms": {"50 K": 3.6, "100 K": 9.5, "200 K": 17.6, "298 K": 21.0, "600 K": 23.9, "1000 K": 24.5}, "isochoric_specific_heat_at_298_K_J_per_g_K": 0.53, "mean_on_site_force_constant_N_per_m": {"Ga": 167, "Al": 185, "P": 202}, "rms_displacement_along_one_axis_at_298_K_Å": {"Ga": 0.084, "Al": 0.084, "P": 0.079}, "rms_displacement_along_one_axis_at_0_K_Å": {"Ga": 0.042, "Al": 0.051, "P": 0.047}, "rms_displacement_by_axis_at_298_K_Å": {"Ga": {"c": 0.084, "perpendicular to c": 0.084}, "Al": {"c": 0.083, "perpendicular to c": 0.084}, "P": {"c": 0.079, "perpendicular to c": 0.079}}}, "ground_state": {"method": "r²SCAN", "program": "dft", "energy_above_hull_meV_per_atom": 3, "magnetic_order": "none"}, "notes_on_the_results": {"notes": ["The zone's boundary is listed only where a wave doubles the cell. The softest mode there has 73% of its kinetic energy on Ga and 27% on P, and moves the atoms mostly perpendicular to c.", "The spectrum has no gap wider than 6 cm⁻¹."]}, "run_times": {"this_property": ["r²SCAN single point, 29 runs: from 6 s (4 atoms, 256 k-points) to 17 s (8 atoms, 128 k-points) on 4 vCPUs (AMD EPYC), summing to 6.3 min.", "r²SCAN single point, 28 runs (16 atoms, 64 k-points): 5 to 11 s each on 16 vCPUs (AMD EPYC), summing to 3.9 min.", "r²SCAN DFPT permittivity and Born charges with their ground state (4 atoms, 196 k-points, further k-points of its own for the field's response): 19 s on 4 vCPUs (AMD EPYC).", "phonopy, phonon spectrum and thermal properties from given force constants (4 atoms): 2 s on 4 vCPUs (Intel Xeon).", "phonopy, phonon density of states from given force constants (4 atoms): 2 s on 4 vCPUs (Intel Xeon).", "phonopy, phonon dispersion from given force constants (4 atoms): 2 s on 4 vCPUs (Intel Xeon).", "Together these used 88 vCPU-minutes."]}}